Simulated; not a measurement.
{"series": "Adsorption of trimethylsilyl compounds, Me3SiX, on bare α-Al₂O₃(0001)", "what_changes": "the group X", "about": "These values are gathered from the members' own records, and the series may have further members that aren't given here. A pair of members is compared in the methods that have both. The methods disagree on it if two put it in opposite orders, each by more than any stated margin, and it's otherwise too close to tell if one is within that margin. Signs are counted likewise. A percentage is null where the mean size is within the margin. Agreement between methods doesn't show that they're right.", "quantities": [{"quantity": "adsorption energy, in eV", "methods_and_checks": ["Plane-wave PAW DFT, with one adsorbate in a periodic slab's cell. A learned potential proposed the poses, r²SCAN+rVV10 relaxed the best, and the other functionals took its lowest structure, which they relaxed again on metals and left as it was elsewhere, so another form may be lower in them. Each value is for the lowest structure found in which the adsorbate stays whole, counted from the clean slab and the free adsorbate, and is negative for binding. A member that reacted in every start, or in effect in its lowest structure, is missing. Reactions weren't searched for and no barrier was calculated, so a member with no remark on a lower product may be only metastable too. Members can also differ in their cell, as each one's coverage shows, and unlike surfaces in their slab's thickness and in how fully they're ended."], "members": [{"member": "SiHMe3", "note": "0.7 per nm²; H bonded to the surface's Al at 1.79 Å; the search also met a lower product of a reaction, at -1.24 eV in r²SCAN+rVV10; its class is unchecked against measurements", "r²SCAN+rVV10": -0.98, "rev-vdW-DF2": -0.88, "RPBE-D3": -0.96, "HSE06-D3": -1.14, "ωB97M-V": -0.97}, {"member": "SiMe4", "note": "0.7 per nm²; C partly bonded to the surface's Al at 2.38 Å; its class is unchecked against measurements", "r²SCAN+rVV10": -0.8, "rev-vdW-DF2": -0.66, "RPBE-D3": -0.72, "HSE06-D3": -0.93, "ωB97M-V": -0.8}, {"member": "SiMe3F", "note": "0.7 per nm²; F bonded to the surface's Al at 1.85 Å; the search also met a lower product of a reaction, at -1.64 eV in r²SCAN+rVV10; its class is unchecked against measurements", "r²SCAN+rVV10": -1.39, "rev-vdW-DF2": -1.23, "RPBE-D3": -1.23, "HSE06-D3": -1.51, "ωB97M-V": -1.42}, {"member": "SiMe3Cl", "note": "0.7 per nm²; Cl bonded to the surface's Al at 2.36 Å; the search also met a lower product of a reaction, at -2.12 eV in r²SCAN+rVV10; its class is unchecked against measurements", "r²SCAN+rVV10": -1.13, "rev-vdW-DF2": -1.01, "RPBE-D3": -1.07, "HSE06-D3": -1.31, "ωB97M-V": -1.15}, {"member": "SiMe3(OH)", "note": "0.7 per nm²; O bonded to the surface's Al at 1.88 Å; the search also met a lower product of a reaction, at -2.04 eV in r²SCAN+rVV10; its class is unchecked against measurements", "r²SCAN+rVV10": -1.89, "rev-vdW-DF2": -1.72, "RPBE-D3": -1.72, "HSE06-D3": -2.04, "ωB97M-V": -1.92}, {"member": "SiMe3(OMe)", "note": "0.7 per nm²; O bonded to the surface's Al at 1.88 Å; the search also met a lower product of a reaction, at -2.09 eV in r²SCAN+rVV10; its class is unchecked against measurements", "r²SCAN+rVV10": -2.0, "rev-vdW-DF2": -1.8, "RPBE-D3": -1.84, "HSE06-D3": -2.15, "ωB97M-V": -2.05}, {"member": "SiMe3(NMe2)", "note": "0.7 per nm²; N bonded to the surface's Al at 1.99 Å; its class is unchecked against measurements", "r²SCAN+rVV10": -2.36, "rev-vdW-DF2": -2.15, "RPBE-D3": -2.26, "HSE06-D3": -2.55, "ωB97M-V": -2.45}, {"member": "SiMe3(NHSiMe3)", "note": "0.7 per nm²; N bonded to the surface's Al at 2.04 Å; its class is unchecked against measurements", "r²SCAN+rVV10": -1.92, "rev-vdW-DF2": -1.72, "RPBE-D3": -1.9, "HSE06-D3": -2.22, "ωB97M-V": -2.01}], "agreement": {"margin": 0.05, "all methods": {"on_each_member's_sign": {"agree": 8, "disagree": 0}, "on_each_pair's_order": {"agree": 26, "disagree": 1, "too_close_to_tell": 1}}, "rev-vdW-DF2 against r²SCAN+rVV10": {"on_each_member's_sign": {"agree": 8, "disagree": 0}, "on_each_pair's_order": {"agree": 27, "disagree": 0, "too_close_to_tell": 1}, "mean_difference": 0.162, "mean_absolute_difference_as_percent_of_the_mean_size": 10.4, "mean_absolute_difference_in_changes_between_members_as_percent_of_their_mean_size": 7.2}, "RPBE-D3 against r²SCAN+rVV10": {"on_each_member's_sign": {"agree": 8, "disagree": 0}, "on_each_pair's_order": {"agree": 26, "disagree": 1, "too_close_to_tell": 1}, "mean_difference": 0.0962, "mean_absolute_difference_as_percent_of_the_mean_size": 6.2, "mean_absolute_difference_in_changes_between_members_as_percent_of_their_mean_size": 11.0}, "HSE06-D3 against r²SCAN+rVV10": {"on_each_member's_sign": {"agree": 8, "disagree": 0}, "on_each_pair's_order": {"agree": 26, "disagree": 1, "too_close_to_tell": 1}, "mean_difference": -0.173, "mean_absolute_difference_as_percent_of_the_mean_size": 11.1, "mean_absolute_difference_in_changes_between_members_as_percent_of_their_mean_size": 8.8}, "ωB97M-V against r²SCAN+rVV10": {"on_each_member's_sign": {"agree": 8, "disagree": 0}, "on_each_pair's_order": {"agree": 26, "disagree": 0, "too_close_to_tell": 2}, "mean_difference": -0.0375, "mean_absolute_difference_as_percent_of_the_mean_size": 2.6, "mean_absolute_difference_in_changes_between_members_as_percent_of_their_mean_size": 6.6}}}]}